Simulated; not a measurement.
{"film": "amorphous Ga–Zn oxide (Ga:Zn = 1:1)", "defect": "a doubly ionised oxygen vacancy", "series": "Oxygen vacancies in whole cells of amorphous In–Ga–Zn oxides, from film to film", "method": "Plane-wave PAW DFT in our DFT code, at the one k-point (¼, ¼, ¼) and at the film's own fixed lattice. r²SCAN found the structures, with the middle of a smooth cutoff at 330 eV in the searches and then at 540 eV. HSE06, DD-PBE0 and HISS are single points at those structures, at 510 eV. DD-PBE0 has 1/ε∞ = 0.306 of exact exchange, by the film's calculated ε∞, and HISS is a double range-separated hybrid. An even number of electrons was relaxed without spin, and then tested for a lower magnetic state in r²SCAN, but not in the hybrids. \"HSE06, relaxed\" has each structure converged again in HSE06. The search alone was at the k-point (½, ½, ½). A site is named by the metals about its O in the perfect film. A vacancy's site is the O's place that is left over when all O are matched to those by the least movement. The vacancy was relaxed at every O, and again with each near O halfway into it. Further starts came from a learned potential, which relaxed nine hard shakes at every O, and annealed the 16 lowest sites for 16 ps at up to 900 K. The neutral vacancy was relaxed at every O and about the lowest ionised forms, with metals drawn together, but had no anneal of its own, which may raise the level. A neutral form counts only if it keeps its electrons, though one that gives them to the conduction band may lie lower. A minimum or a hop wasn't kept if its atoms that move over 0.5 Å (16 or more, for a neutral form) form a chain across the cell, and so join their own images. A glass can relax for good when it's disturbed. So at low or limiting minima the defect was undone and the film relaxed, and any gain of over 0.05 eV was added back there, and at each minimum that is nearer to that film than to the first. That test can miss a gain, so a low site may still owe some of its depth to one. It can also find a gain that a form hadn't taken, which puts that form too high. A vacancy's O was put back in its own place and in other holes, 24 of them for the lowest sites. Hops between those minima were then tried in rounds, the likeliest to carry the flow first, by nudged elastic bands, and each saddle was converged and relaxed down both sides. It gets the lesser of their gains, and lies no lower than either. A converged elastic band also joins its own ends, at its top, and a low one that failed to was run longer, with twice the images. A band can step over a narrow saddle or a gain, or pass through a minimum or a hop that spans the cell, and so may join its ends too low. A minimum's chain across the cell was counted from the first film. But once the search had ended, up to two refused minima of charge +2 were tested further, if they lay over 0.05 eV under the lowest and had no chain as counted from a film that had relaxed for good. Each was kept if it stayed that low after more tests for a gain, and also after allowing for its change against plain vacancies in a cell four times as large. A gain that those tests found was also added back at any kept minimum that is nearer to its film than to every earlier one. The long-range barrier is the top of the lowest way that was found from a site to its own periodic image, over the cell's lowest site, without the zero-point energy. The diffusivity D is that of one defect in equilibrium on the whole periodic network, as the mean of three axes. The search aims at the lowest way in any direction, so D is often that of one channel, which repeats from cell to cell. Rates are from harmonic transition-state theory with quantum modes and no thermal expansion, times Skodje and Truhlar's tunnelling factor for a parabolic barrier. A prefactor is one saddle's rate divided by exp(−barrier/kT), so it includes the zero-point energy, which the barrier leaves out. Every method's rate has r²SCAN's prefactor, in which any other mode within 15 cm⁻¹ of zero counts as 15. The modes are the whole cell's, at the search's settings. A site's share of the time includes its vibrations' free energy, and a rate from the lowest site counts only for that site's share. Only the sites and saddles that matter most were converged at 540 eV, and have their own hybrids and modes. The rest keep the search's energies, moved as those moved on average, though a hybrid can reorder them by a few tenths of an eV. A linear fit of ours, of the hybrids' energies to interatomic distances, then picked any further minima of charge +2 that a hybrid might put under the lowest, and up to three of those were converged too. One was passed over if it lay in another relaxed film, or if its own or a neighbour's undoing showed a gain in r²SCAN, or by that fit one of over half its depth in a hybrid. No value is the fit's. It also picked saddles to converge, where their assumed heights made a hybrid's way across seem too low or too high. A step's free energy is never taken as lower than that of either end. Where unconverged minima more than halved D in that way, the weightiest were converged too. A missed hop would make D too low, and a missed deeper site too high. A real film also has rarer and deeper sites than one cell, and other defects that trap, so fewer defects should move more slowly there. A formation energy has the Fermi level at the same method's conduction edge, with the atoms at rest, counts O from ½O₂ and H from ½H₂, and has Kumagai and Oba's correction for a charge's images, as the mean over the cell's converged structures at that charge. The level is the Fermi level at which the lowest forms that were found at the two charges tie, wherever they lie in the cell. It's counted from that edge, so one in the gap is negative. D is the vacancy's, as the net flow of O that it carries, and not a tracer's. D at the edge is for the Fermi level at the conduction edge, if the ionised vacancy freely becomes the cell's lowest neutral one, which is assumed not to move. That one's hops would raise it, and a lower neutral form would lower it. It leaves out the charge +1, and the change in vibrations between those two. In, Ga and Zn count as bonded to O within 2.65, 2.35 and 2.5 Å, and to H within 2.45, 2.2 and 2.25. A bond to O is broken or made if it passes that by 0.15 Å on both sides.", "film's_making": "The film is modelled by 8 cubic, periodic and stoichiometric cells of 162 atoms, with no surface and no hydrogen of their own. A learned potential cooled each from a melt, at 10 K/ps from 1,900 to 700 K, at no pressure. r²SCAN relaxed the cells to zero pressure, though a cube keeps a shear stress of about 1 GPa, and aged them: it put a vacancy (neutral, and +2) or a proton at each O, or a hydride beside each metal atom, relaxed, undid that and relaxed again, and kept any form that was over 0.04 eV lower with no O–O or metal–metal bond. A wider search can still find lower ones. A sputtered or ALD film isn't made so, and its structure may differ.", "known_errors": "An ionised vacancy's change fills much of so small a cell, so one cell's figures are rough. In six cells of different compositions, r²SCAN's search went on with more starts at every O, about 65% more hops and a longer anneal at 1,000 K. That found a lower way across in three, by 0.10 to 0.32 eV, and moved the barrier by 0.13 eV (root mean square; 9%) and D at 300 °C by 0.9 of a decade. In 12 cells the lowest site and the two weightiest saddles were converged again in a cell eight times as large, in r²SCAN at the lower cutoff and with no new search. The heights of 19 saddles moved by 0.27 eV (root mean square; 19% of the mean barrier), and by up to 0.8, while 5 didn't converge. None of those cells was of lowered density. A minimum that is nearer to several relaxed films than to the first takes the greatest of their gains, which may be too much. At the search's own sites every method takes r²SCAN's gain, which the lowest has in about a third of the cells. Some of a site's depth in a hybrid may be a gain of the film's that r²SCAN lacks. The remaining tests were of single hops in such films. At the full cutoff and with opposite finite differences, 12 hops' r²SCAN prefactors moved by 0.08 of a decade (root mean square; 20%), but the harmonic approximation itself wasn't tested. At the same structures, 31 r²SCAN barriers differed in VASP by 0.05 eV (root mean square; 6%). Against the RPA at the same structures, 36 barriers of defects with H were on average 12% lower in r²SCAN, and 7 to 8% in HSE06 and DD-PBE0, while HISS's scattered by 12%. For 24 of bare vacancies, the root mean square difference was 5% in HSE06 and DD-PBE0, 10% in r²SCAN and 14% in HISS.", "lab_check": "We found no measured barrier or rate that is known to be this defect's, so these values are unchecked. Models of films' anneals and transistors' drift that were built on like calculations have missed their tests against measurements.", "cell": {"name": "cell 3", "atoms": "Ga36 Zn36 O90", "side_Å": 12.71, "film's_density_g/cm³": 5.17, "defects_per_cm³": "5e+20"}, "search": "680 relaxations and 630 tried hops gave 531 minima and 324 saddles that were kept. Of those, 4 sites and 10 tops were converged at 540 eV and kept, which in r²SCAN at 300 °C have 99% of the defect's time and 77% of the resistance. The main ones are given.", "lowest_sites": [{"site": "O 124 (Ga2Zn)", "film's_change": {"furthest_move": "Zn by 2.01 Å", "move_over_0.5_Å": "4 Zn, 3 Ga and 3 O", "bonds_broken": "3 Ga–O and 3 Zn–O", "bonds_made": "4 Ga–O and 5 Zn–O"}, "over_the_lowest_eV": {"r²SCAN": 0.0, "HSE06": 0.03, "DD-PBE0": 0.0, "HISS": 0.04, "HSE06, relaxed": 0.03}, "share_of_the_defect's_time_in_r²SCAN": {"100 °C": "1%", "400 °C": "1%"}}, {"site": "O 158 (GaZn3)", "film's_change": {"furthest_move": "Zn by 2.82 Å", "move_over_0.5_Å": "4 Zn, 9 O and 1 Ga", "bonds_broken": "2 Ga–O and 5 Zn–O", "bonds_made": "6 Zn–O"}, "over_the_lowest_eV": {"r²SCAN": 0.01, "HSE06": 0.03, "DD-PBE0": 0.04, "HISS": 0.14, "HSE06, relaxed": 0.03}, "share_of_the_defect's_time_in_r²SCAN": {"100 °C": "59%", "400 °C": "42%"}}, {"site": "O 124 (Ga2Zn)", "film's_change": {"furthest_move": "Zn by 1.71 Å", "move_over_0.5_Å": "6 Zn, 6 O and 3 Ga", "bonds_broken": "4 Ga–O and 6 Zn–O", "bonds_made": "4 Ga–O and 5 Zn–O"}, "over_the_lowest_eV": {"r²SCAN": 0.04, "HSE06": 0.0, "DD-PBE0": 0.0, "HISS": 0.0, "HSE06, relaxed": 0.0}, "share_of_the_defect's_time_in_r²SCAN": {"100 °C": "10%", "400 °C": "14%"}}, {"site": "O 158 (GaZn3)", "film's_change": {"furthest_move": "Zn by 2.18 Å", "move_over_0.5_Å": "4 Zn, 6 O and 1 Ga", "bonds_broken": "2 Ga–O and 4 Zn–O", "bonds_made": "5 Zn–O"}, "over_the_lowest_eV": {"r²SCAN": 0.06, "HSE06": 0.08, "DD-PBE0": 0.09, "HISS": 0.17, "HSE06, relaxed": 0.08}, "share_of_the_defect's_time_in_r²SCAN": {"100 °C": "29%", "400 °C": "42%"}}], "lowest_way_across_in_r²SCAN": {"steps": 11, "sites": "O 112 (Ga2Zn), O 127 (Ga2Zn), O 138 (Ga2Zn2), O 131 (Ga3Zn), O 124 (Ga2Zn), O 112 (Ga2Zn)"}, "limiting_steps": [{"step": "the film rearranges about the defect", "top": "a saddle", "sites": ["Ga2Zn"], "O_moves_Å": 1.19, "film's_change": {"furthest_move": "O by 1.19 Å", "move_over_0.5_Å": "7 O, 4 Zn and 1 Ga", "bonds_broken": "1 Ga–O and 4 Zn–O", "bonds_made": "1 Ga–O and 5 Zn–O"}, "moving_O's_metals": "Ga at 1.84 Å (4 O), Ga at 1.87 Å (5 O), Zn at 2.36 Å (5 O)", "atoms_within_3.5_Å_of_the_moving_O_xyz": "O 0.00 0.00 0.00; Ga -0.30 0.26 1.80; Ga 1.01 0.47 -1.50; Zn -2.08 1.00 -0.46; O -2.12 -1.16 -0.83; O 0.43 -1.36 -2.23; Ga -0.64 -2.35 -1.05; Zn 0.18 2.78 0.49; O 0.69 1.74 2.13; Zn 1.69 -1.92 1.23; O 1.40 2.33 -0.95; O 0.50 -1.26 2.65; O -1.66 2.44 0.82; O -2.05 -0.02 2.34; O 0.74 -3.06 0.04; O 2.77 -0.05 -1.67; Zn -2.80 -1.28 1.05; O 0.51 1.23 -3.22", "imaginary_wavenumber_cm⁻¹": 115, "over_the_lowest_site_eV": {"r²SCAN": 1.6, "HSE06": 1.69, "DD-PBE0": 1.77, "HISS": 1.88, "HSE06, relaxed": 1.68}, "prefactor_from_r²SCAN's_lowest_site_THz": {"100 °C": 210000.0, "200 °C": 190000.0, "300 °C": 180000.0, "400 °C": 170000.0}, "share_of_the_network's_resistance_in_r²SCAN": {"100 °C": "46%", "400 °C": "12%"}}, {"step": "O moves into the vacancy", "top": "a saddle", "sites": ["Ga2Zn", "Ga2Zn"], "O_moves_Å": 1.85, "film's_change": {"furthest_move": "O by 1.85 Å", "move_over_0.5_Å": "6 O, 3 Zn and 2 Ga", "bonds_broken": "1 Ga–O and 4 Zn–O", "bonds_made": "2 Ga–O and 4 Zn–O"}, "moving_O's_metals": "Ga at 1.79 Å (4 O), Zn at 1.87 Å (3 O)", "atoms_within_3.5_Å_of_the_moving_O_xyz": "O 0.00 0.00 0.00; Ga -1.08 0.47 -1.34; Zn -0.43 -1.61 0.85; O 2.09 -1.51 1.22; O 0.06 1.45 -2.50; Ga 1.81 -2.18 -0.56; O -2.49 1.51 -0.76; Ga 0.23 2.51 1.77; O 0.21 -3.05 -0.44; Ga 2.67 0.26 1.59; O -1.77 -1.49 2.13; O 1.10 3.03 0.17; O -2.06 -0.85 -2.36; O 1.57 1.42 2.46; O 2.34 -1.16 -1.97; O 3.26 0.86 -0.05; Ga 0.69 2.92 -1.62", "imaginary_wavenumber_cm⁻¹": 71, "over_the_lowest_site_eV": {"r²SCAN": 1.54, "HSE06": 1.62, "DD-PBE0": 1.68, "HISS": 1.77, "HSE06, relaxed": 1.62}, "prefactor_from_r²SCAN's_lowest_site_THz": {"100 °C": 13000.0, "200 °C": 12000.0, "300 °C": 12000.0, "400 °C": 12000.0}, "share_of_the_network's_resistance_in_r²SCAN": {"100 °C": "26%", "400 °C": "20%"}, "sets_the_barrier_in": ["r²SCAN", "HSE06", "DD-PBE0", "HSE06, relaxed"]}, {"step": "the film rearranges about the defect", "top": "a saddle", "sites": ["Ga2Zn"], "O_moves_Å": 0.8, "film's_change": {"furthest_move": "O by 0.80 Å", "move_over_0.5_Å": "1 O and 2 Zn", "bonds_broken": "1 Zn–O", "bonds_made": "2 Zn–O"}, "moving_O's_metals": "Ga at 1.87 Å (4 O), Zn at 1.95 Å (4 O), Zn at 2.28 Å (4 O), Zn at 2.35 Å (4 O)", "atoms_within_3.5_Å_of_the_moving_O_xyz": "O 0.00 0.00 0.00; Ga -1.33 -0.50 1.22; Zn 0.56 1.81 -0.46; Zn -1.22 -0.42 -1.89; Zn 2.20 -0.72 0.39; O -1.33 -2.28 0.60; O -0.80 0.59 2.74; O 1.42 2.26 1.35; O -0.02 0.68 -2.91; Ga 0.93 1.12 2.68; O -2.82 0.56 -1.17; O 2.06 -0.31 2.49; O -1.04 2.83 -1.34; O 3.26 -0.11 -1.05", "imaginary_wavenumber_cm⁻¹": 71, "over_the_lowest_site_eV": {"r²SCAN": 1.33, "HSE06": 1.42, "DD-PBE0": 1.52, "HISS": 1.67, "HSE06, relaxed": 1.42}, "prefactor_from_r²SCAN's_lowest_site_THz": {"100 °C": 9300.0, "200 °C": 7100.0, "300 °C": 6100.0, "400 °C": 5600.0}, "share_of_the_network's_resistance_in_r²SCAN": {"100 °C": "1%", "400 °C": "17%"}}, {"step": "O moves into the vacancy", "top": "a saddle", "sites": ["Ga2Zn", "Ga2Zn"], "O_moves_Å": 1.95, "film's_change": {"furthest_move": "O by 1.95 Å", "move_over_0.5_Å": "4 O, 3 Zn and 1 Ga", "bonds_broken": "1 Ga–O and 2 Zn–O", "bonds_made": "2 Ga–O and 3 Zn–O"}, "moving_O's_metals": "Ga at 1.79 Å (4 O), Zn at 1.85 Å (3 O)", "atoms_within_3.5_Å_of_the_moving_O_xyz": "O 0.00 0.00 0.00; Ga -1.19 0.39 -1.27; Zn -0.09 -1.23 1.37; O 1.96 -1.54 1.18; O -0.14 1.31 -2.54; Ga 0.29 2.51 1.47; Ga 1.79 -2.28 -0.64; O 1.46 1.34 2.33; O -2.61 1.42 -0.73; Ga 2.69 0.24 1.51; O -1.71 -1.50 2.21; O 1.10 3.00 -0.09; O 2.30 -1.14 -1.96; O -2.10 -0.94 -2.34; O 3.27 0.84 -0.12; Ga 0.66 2.82 -1.88", "imaginary_wavenumber_cm⁻¹": 123, "over_the_lowest_site_eV": {"r²SCAN": 1.62, "HSE06": 1.65, "DD-PBE0": 1.69, "HISS": 1.76, "HSE06, relaxed": 1.64}, "prefactor_from_r²SCAN's_lowest_site_THz": {"100 °C": 1700.0, "200 °C": 1700.0, "300 °C": 1700.0, "400 °C": 1700.0}, "share_of_the_network's_resistance_in_r²SCAN": {"100 °C": "0%", "400 °C": "1%"}, "sets_the_barrier_in": ["HISS"]}], "long-range_barrier_eV": {"r²SCAN": 1.54, "HSE06": 1.62, "DD-PBE0": 1.68, "HISS": 1.76, "HSE06, relaxed": 1.62}, "its_range_across_methods": {"eV": 0.22, "percent_of_their_mean": 13}, "that_barrier_plus_the_lowest_site's_formation_energy_eV": {"r²SCAN": 4.42, "HSE06": 4.8, "DD-PBE0": 5.94, "HISS": 5.85, "HSE06, relaxed": 4.83}, "plainly_relaxed_vacancies_over_the_lowest_site_in_r²SCAN_eV": {"least": 0.25, "median": 1.93}, "level_(+2/0)_between_the_lowest_forms,_from_the_conduction_edge_eV": {"r²SCAN": 0.1, "HSE06": -0.17, "DD-PBE0": -0.69, "HISS": -0.52, "HSE06, relaxed": -0.19}, "diffusivity": {"100 °C": {"log10_of_D_in_cm²/s": {"r²SCAN": -20.3, "HSE06": -21.3, "DD-PBE0": -22.2, "HISS": -23.3, "HSE06, relaxed": -21.3}, "range_in_decades": 3.0, "log10_of_D_at_the_edge": {"r²SCAN": -20.3, "HSE06": -25.5, "DD-PBE0": -40.6, "HISS": -37.3, "HSE06, relaxed": -25.9}}, "200 °C": {"log10_of_D_in_cm²/s": {"r²SCAN": -15.9, "HSE06": -16.7, "DD-PBE0": -17.4, "HISS": -18.2, "HSE06, relaxed": -16.7}, "range_in_decades": 2.3, "log10_of_D_at_the_edge": {"r²SCAN": -15.9, "HSE06": -19.9, "DD-PBE0": -31.8, "HISS": -29.2, "HSE06, relaxed": -20.2}}, "300 °C": {"log10_of_D_in_cm²/s": {"HSE06": -13.8, "DD-PBE0": -14.3, "HISS": -14.9, "HSE06, relaxed": -13.8}, "range_in_decades": 1.8}, "400 °C": {"log10_of_D_in_cm²/s": {"r²SCAN": -11.3, "HSE06": -11.7, "DD-PBE0": -12.2, "HISS": -12.7, "HSE06, relaxed": -11.7}, "range_in_decades": 1.4, "log10_of_D_at_the_edge": {"r²SCAN": -11.3, "HSE06": -13.7, "DD-PBE0": -22.1, "HISS": -20.4, "HSE06, relaxed": -14.0}}}, "Arrhenius_fit_of_D": {"activation_energy_eV": {"r²SCAN": 1.49, "HSE06": 1.59, "DD-PBE0": 1.66, "HISS": 1.76, "HSE06, relaxed": 1.59}, "log10_of_D0_in_cm²/s": {"r²SCAN": -0.1, "HSE06": 0.2, "DD-PBE0": 0.2, "HISS": 0.5, "HSE06, relaxed": 0.2}}, "notes": ["The defect was undone at 32 minima of charge +2, and the film gained under 0.05 eV at each."], "run_times": ["rough r²SCAN relaxations of a search, in our DFT code, 97 runs (162 atoms): 44 to 1,661 s each on 4 vCPUs (AMD EPYC, Intel Xeon).", "rough r²SCAN searches for saddles, from guesses or nudged elastic bands, with their descents, in our DFT code, 540 runs (161 atoms): 77 to 4,876 s each on 4 vCPUs (AMD EPYC, Intel Xeon).", "rough r²SCAN nudged elastic bands with twice the images, and their saddles and descents, in our DFT code (161 atoms): 3,132 s on 8 vCPUs (Intel Xeon).", "rough r²SCAN searches for saddles, from guesses or nudged elastic bands, with their descents, in our DFT code, 90 runs (161 atoms): 78 to 2,151 s each on 8 vCPUs (AMD EPYC, Intel Xeon).", "rough r²SCAN relaxations of a search, in our DFT code, 14 runs (162 atoms): 43 to 563 s each on 8 vCPUs (AMD EPYC, Intel Xeon).", "r²SCAN relaxation and single point, in our DFT code, 4 runs (161 atoms): 217 to 315 s each on 8 vCPUs (AMD EPYC, Intel Xeon).", "single points in HSE06, DD-PBE0, HISS, with the search for lower states, in our DFT code, 11 runs (161 atoms): 37 to 62 s each on one H100.", "HSE06 relaxation and single point, in our DFT code, 4 runs (161 atoms): 22 to 26 s each on one H100.", "the whole cell's rough r²SCAN force constants, by finite differences, in our DFT code, 8 runs (161 atoms): 2,949 to 5,494 s each on 16 vCPUs (Intel Xeon).", "r²SCAN saddle search and single point, in our DFT code, 10 runs (161 atoms): 180 to 823 s each on 8 vCPUs (AMD EPYC, Intel Xeon).", "HSE06 saddle search and single point, in our DFT code, 4 runs (161 atoms): 1,203 to 2,312 s each on 16 vCPUs (Intel Xeon).", "the whole cell's rough r²SCAN force constants, by finite differences, in our DFT code, 6 runs (161 atoms): 107 to 121 s each on one H100.", "single points in HSE06, DD-PBE0, HISS, with the search for lower states, in our DFT code, 3 runs (161 atoms): 1,680 to 2,784 s each on 16 vCPUs (Intel Xeon).", "HSE06 saddle search and single point, in our DFT code, 6 runs (161 atoms): 25 to 52 s each on one H100.", "the molecule O₂ in each method, in our DFT code (2 atoms): 79 s on one H200."]}